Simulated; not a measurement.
{"formula": "La4Pd12Si", "space_group": "Im-3m", "property": "orbital make-up of the electronic states", "method": {"name": "r²SCAN, with Löwdin's projections of the states", "program": "our DFT code", "known_error": "In our tests on 61 crystals, our DFT code and VASP agreed within 0.05 eV on a centre and 1 point on a share nine times in ten, but another choice of orbitals often changes a share by 10 to 60% of itself, and typically moves a centre by 0.1 eV, or by 0.3 for an early metal's d and 0.7 for a metal's p."}, "notes": ["Our DFT code projects the states on free atoms' orbitals, made orthogonal by Löwdin's method, and our own script averages over energy, so counts and shares are approximate.", "A shell's centre is the mean energy of the middle 80% of its filled states, over all its element's atoms, and its marks are the means around their 10% and 90% points. Its count includes its share of the bonds, so a formally empty shell has one too.", "Energies are from the Fermi level, and states are counted down to −12 eV, or −17 for La 5d and Si 3p. A shell may have gaps between its marks, so its centre is a mean and needn't be a level. Weight in a distant band can pull a mark far out, and the centre too.", "Densities of states are of both spins, and are converged to about 5%, except beside narrow peaks and in dips. Those at the Fermi level are averaged over about 0.1 eV, so beside a steep edge they take in its tail.", "The rest of the states lies in shells that aren't named, such as most elements' outer s, or in no orbital, as between the atoms. Most metals' empty p shells aren't projected on, so their neighbours' counts and shares take in part of that weight.", "The d shell of La is wide enough to take in part of the neighbours' states, so its weight in the filled states and at the Fermi level can be too high.", "The f shell of La is empty in the free atom, so its count is mixed in from other states, and its weight in the filled states and at the Fermi level depends much on the projection."], "structure": {"cell": {"a": 8.574}, "sites": [["La", "8c", 0.25, 0.25, 0.25], ["Pd", "12d", 0.25, 0, 0.5], ["Pd", "12e", 0.2814, 0, 0], ["Si", "2a", 0, 0, 0]], "relaxed_in": "r²SCAN", "starting_structure": "a guess, made by putting other elements into another crystal's structure, and relaxing or resizing it with learned potentials"}, "values": {"filled_shells": {"La 5d": {"electrons_per_atom": 2.0, "centre_eV": -3.42, "lower_mark_eV": -5.1, "upper_mark_eV": -1.0}, "La 4f": {"electrons_per_atom": 0.2, "centre_eV": -2.98, "lower_mark_eV": -4.5, "upper_mark_eV": -1.0}, "Pd 4d": {"electrons_per_atom": 9.3, "centre_eV": -3.38, "lower_mark_eV": -4.8, "upper_mark_eV": -2.0}, "Si 3p": {"electrons_per_atom": 2.9, "centre_eV": -3.91, "lower_mark_eV": -5.7, "upper_mark_eV": -0.6}}, "states_at_the_fermi_level_per_eV_per_atom": 0.26, "mean_states_per_eV_per_atom_in_ranges_from_the_fermi_level": {"−1.5 to 0 eV": 0.28, "−0.3 to 0 eV": 0.21, "0 to 0.3 eV": 0.24, "0 to 1.5 eV": 0.51}, "shares_at_the_fermi_level_percent": {"Pd 4d": 31, "La 5d": 20, "Si 3p": 16, "La 4f": 3, "the rest": 30}, "states_at_the_fermi_level_per_eV_per_atom_of_its_element": {"La 5d": 0.22, "La 4f": 0.035, "Pd 4d": 0.11, "Si 3p": 0.69}}, "ground_state": {"method": "r²SCAN", "program": "our DFT code", "energy_above_hull_meV_per_atom": 0, "magnetic_order": "none"}, "notes_on_the_results": {"notes": ["Within 1.5 eV of the Fermi level the density of states, per eV and atom and averaged over about 0.1 eV, is highest (1.09) at the lower end of that range. Within 1.5 eV of the Fermi level it is lowest (0.14) at −0.55 eV."]}, "run_times": {"this_property": ["Our DFT code, r²SCAN single point with density of states (17 atoms, 6×6×6 k-mesh, 11×11×11 k-mesh for the density of states): 42 s on 16 vCPUs (Intel Xeon)."]}}